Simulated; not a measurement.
{"series": "Thermal ALD from Mo(N(CH3)2)4 and H2O", "what_changes": "the film or its face", "about": "These values are gathered from the members' own records, and the series may have further members that aren't given here. A pair of members is compared in the methods that have both. The methods disagree on it if two put it in opposite orders, each by more than any stated margin, and it's otherwise too close to tell if one is within that margin. Signs are counted likewise. A percentage is null where the mean size is within the margin. Agreement between methods doesn't show that they're right.", "quantities": [{"quantity": "the lowest temperature at which the film grows, limited or not, in K", "methods_and_checks": ["Our own mean-field simulations of thermal ALD on one face of the film, every 25 °C from 50 to 650 °C, with rate constants from plane-wave DFT: rev-vdW-DF2's structures and vibrations, and each functional's single points. Doses are 10 Pa of the precursor for 2 s and 100 Pa of each co-reactant for 10 s. optB88-vdW is close kin to rev-vdW-DF2, and RPBE has no dispersion, which can give a molecule a false barrier to landing. The model has only the film's own surface and buries free carbon only where a quantity says so, so it can miss the decomposition that ends a real window. It assumes that by-products never return, so that an uphill cycle can run, that a dose of Si or B limits itself, and that just one layer of a compound film can react in a cycle, and mixes freely. It also assumes that H and a co-reactant's own species don't crowd the precursor's, though in DFT's layers they do. Many windows rest on that, so a note gives rev-vdW-DF2's value with shared crowding where it differs. Each cycle has its own list of steps, whose choice can change a carbon-bearing precursor's growth hundreds of times, and decide whether there is any. A full layer can jam, since a step's products need their whole size in it, which can give a false lack of growth. Growth can be very sensitive to those sizes: making one residue 7% smaller cut one cycle's a hundredfold, and giving fragments that differ only in H their own sizes, in place of one, moved some onsets by over 200 K, in several functionals alike. Growth counts as the film's where it's near its composition, the precursor doesn't go on depositing with its residues, and no one foreign solid stays favoured, with over one atom a nm² of its foreign elements on the face, through all the doses (in unlimited growth, the precursor's) of the last cycle, or of most of the last ones where they swing. One usually is after some dose, so a real film may be impure. Growth doesn't count as self-limited where a longer dose of the precursor, or of a co-reactant with Al or Zn, was found to raise the deposit steeply, to several layers. All four functionals put every checked deposition from a halide, a carbonyl or RuO4 too far uphill, by about half of its enthalpy's mean size, so a lack of growth, or etching, may be false even where they agree. This model missed our pass mark against published processes (70% of each outcome right, and temperatures within 50 K, better than guessing their median and 75% in order). So did an earlier version, whose cases guided its changes. It ran at its own doses, on flat faces, and is fitted to no case, but wasn't built blind to any. Growth counted, self-limited or not, at any temperature that the paper tried, unless one foreign solid stayed favoured. The figures are rev-vdW-DF2's. Its new cases are too few for a pass. Of 6 processes that grew the metal, it grew it in 3, but all of those are just old cases with one more dose. In 6 that grew an oxide or a nitride, it grew no metal, but nothing else either. For 7 precursors, its temperatures of decomposition were a mean 219 K from the published ones (42% of the absolute temperature; +162 K with its sign), or 120 K (23%; +40 K) if their carbon can become graphite, against 85 K for guessing their median. Many of the published ones are only upper bounds, and one is disputed. On the old cases, which are no test of the changes, it grew the metal in 19 of the 24 that did (RPBE in 4, and rev-vdW-DF2 in 2 if every adsorbate crowds every other), and wrongly in 3 of the 11 that didn't. It was off by 78 K (16%; +58 K) in 18 lowest reported temperatures of growth, against 47 K for guessing, and by 267 K (50%; +255 K) in 8 of decomposition, or 126 K (24%; +37 K) with graphite, against 86 K. Temperatures outside 50 to 650 °C count as those ends, and without graphite 9 of the 15 precursors didn't decompose below 650 °C. Most of the processes that grew the metal burn the ligands of Ru, Rh or Ir, and none confirms the model's growth from a chloride, or of a silicide or an aluminide. The model also missed our pass mark on published processes for Co, Cu, Ni, Pt, W and four nitrides, with no silicide or aluminide among them. They were listed beforehand, but the model was then changed after runs on closely related cycles, and a few weren't calculated. In rev-vdW-DF2 it grew the metal in 13 of 15 that did (7 if every adsorbate crowds every other, and 4 in RPBE), though two of those were only a Cu precursor's own decomposition. The count stayed at 13 until more of nitrogen's steps were added, which made it 14, but that came after these results had been seen, so the gain is no test. It grew the metal in just 2 of 12 more that had been set aside as poorer tests. It grew a conducting nitride in 2 of 10 that did, and only from 450 °C. Of 28 that gave an oxide, another nitride or nothing, it wrongly grew the conductor in 11 (4 with that crowding), and nothing in 14. With O₂ or O₃ as the only co-reactant, all 12 processes of Co, Cu, Ni and W really gave oxides, but it gave the metal in 7. It was off by a mean 122 K (23% of the absolute temperature; +89 K with its sign) in 11 lowest reported temperatures of growth, most of all on the nitrides, against 79 K for guessing their median. In 11 temperatures of decomposition, many only bounds and none on Cu or Ni, it was off by 264 K (51%; +264 K), or 135 K (26%; +84 K) with graphite, against 66 K. Those figures count as 650 °C the 2 that didn't grow below that, and the 7 that didn't decompose (1 with graphite)."], "members": [{"member": "Mo(110)", "note": "None up to 923 K in RPBE. With shared crowding, none. At 525 °C rev-vdW-DF2 favours solid MoC after Mo(N(CH3)2)4, by 0.30 eV an atom; and MoO2 after H2O, by 0.85 eV an atom. The model keeps such atoms on top, for another dose to remove, so a real film may be less pure, or that solid. The precursor's carbon has no sink in the model's main runs, so any that stays shuts the face, and limits the growth by assumption. A lack of deposition by the precursor alone, or a window's upper end, is therefore no sign that it's stable. In the other limit, if its carbon can also become graphite with no barrier, which may be too easy, the precursor alone first goes on depositing at 525 °C in rev-vdW-DF2. Only bare C atoms and chains become graphite, so any other fragments can jam the face, and delay that by over 100 K. Near or below the simulated amounts of O*, DFT's layers rebuild the face or react, so their saturation is unsure, and a real face may go on reacting.", "rev-vdW-DF2": 798.0, "r²SCAN+rVV10": 848.0, "optB88-vdW": 798.0}, {"member": "Mo(111)", "note": "None up to 923 K in RPBE. With shared crowding, none. The cycles already deposit from 498 K in rev-vdW-DF2 (solid MoO2), 523 K in r²SCAN+rVV10 (solid MoO2) and 498 K in optB88-vdW (solid MoO2), and only the favouring of that solid keeps this from counting. How much of it would form wasn't calculated. At 375 °C rev-vdW-DF2 favours solid MoC after Mo(N(CH3)2)4, by 0.28 eV an atom; and MoO2 after H2O, by 0.63 eV an atom. The model keeps such atoms on top, for another dose to remove, so a real film may be less pure, or that solid. The precursor's carbon has no sink in the model's main runs, so any that stays shuts the face, and limits the growth by assumption. A lack of deposition by the precursor alone, or a window's upper end, is therefore no sign that it's stable. In the other limit, if its carbon can also become graphite with no barrier, which may be too easy, the precursor alone first goes on depositing at 225 °C in rev-vdW-DF2. Only bare C atoms and chains become graphite, so any other fragments can jam the face, and delay that by over 100 K. Near or below the simulated amounts of N* and O*, DFT's layers rebuild the face or react, so their saturation is unsure, and a real face may go on reacting.", "rev-vdW-DF2": 623.0, "r²SCAN+rVV10": 673.0, "optB88-vdW": 648.0}, {"member": "Mo(321)", "note": "With shared crowding, none. The cycles already deposit from 573 K in rev-vdW-DF2 (solid MoO2), 548 K in r²SCAN+rVV10 (solid MoO2) and 573 K in optB88-vdW (solid MoO2), and only the favouring of that solid keeps this from counting. How much of it would form wasn't calculated. At 375 °C rev-vdW-DF2 favours solid MoC after Mo(N(CH3)2)4, by 0.31 eV an atom; and MoO2 after H2O, by 0.38 eV an atom. The model keeps such atoms on top, for another dose to remove, so a real film may be less pure, or that solid. In the model all sites are alike, and each fragment and top has the best place that was found, so on this face every site can act as the step's edge, and the terraces have no paths of their own. The precursor's carbon has no sink in the model's main runs, so any that stays shuts the face, and limits the growth by assumption. A lack of deposition by the precursor alone, or a window's upper end, is therefore no sign that it's stable. In the other limit, if its carbon can also become graphite with no barrier, which may be too easy, the precursor alone first goes on depositing at 300 °C in rev-vdW-DF2. Only bare C atoms and chains become graphite, so any other fragments can jam the face, and delay that by over 100 K. Near or below the simulated amounts of C* and O*, DFT's layers rebuild the face or react, so their saturation is unsure, and a real face may go on reacting.", "rev-vdW-DF2": 623.0, "r²SCAN+rVV10": 673.0, "optB88-vdW": 623.0, "RPBE": 798.0}], "agreement": {"margin": 25.0, "all methods but RPBE": {"on_each_member's_sign": {"agree": 3, "disagree": 0}, "on_each_pair's_order": {"agree": 2, "disagree": 0, "too_close_to_tell": 1}}, "all methods": {"on_each_member's_sign": {"agree": 3, "disagree": 0}, "on_each_pair's_order": {"agree": 2, "disagree": 0, "too_close_to_tell": 1}}, "r²SCAN+rVV10 against rev-vdW-DF2": {"on_each_member's_sign": {"agree": 3, "disagree": 0}, "on_each_pair's_order": {"agree": 2, "disagree": 0, "too_close_to_tell": 1}, "mean_difference": 50.0, "mean_absolute_difference_as_percent_of_the_mean_size": 7.3, "mean_absolute_difference_in_changes_between_members_as_percent_of_their_mean_size": 0.0}, "optB88-vdW against rev-vdW-DF2": {"on_each_member's_sign": {"agree": 3, "disagree": 0}, "on_each_pair's_order": {"agree": 2, "disagree": 0, "too_close_to_tell": 1}, "mean_difference": 8.33, "mean_absolute_difference_as_percent_of_the_mean_size": 1.2, "mean_absolute_difference_in_changes_between_members_as_percent_of_their_mean_size": 14.3}}}, {"quantity": "the lowest temperature at which one dose of the precursor by itself leaves a C atom a nm² in broken ligands, in K", "methods_and_checks": ["Our own mean-field simulations of thermal ALD on one face of the film, every 25 °C from 50 to 650 °C, with rate constants from plane-wave DFT: rev-vdW-DF2's structures and vibrations, and each functional's single points. Doses are 10 Pa of the precursor for 2 s and 100 Pa of each co-reactant for 10 s. optB88-vdW is close kin to rev-vdW-DF2, and RPBE has no dispersion, which can give a molecule a false barrier to landing. The model has only the film's own surface and buries free carbon only where a quantity says so, so it can miss the decomposition that ends a real window. It assumes that by-products never return, so that an uphill cycle can run, that a dose of Si or B limits itself, and that just one layer of a compound film can react in a cycle, and mixes freely. It also assumes that H and a co-reactant's own species don't crowd the precursor's, though in DFT's layers they do. Many windows rest on that, so a note gives rev-vdW-DF2's value with shared crowding where it differs. Each cycle has its own list of steps, whose choice can change a carbon-bearing precursor's growth hundreds of times, and decide whether there is any. A full layer can jam, since a step's products need their whole size in it, which can give a false lack of growth. Growth can be very sensitive to those sizes: making one residue 7% smaller cut one cycle's a hundredfold, and giving fragments that differ only in H their own sizes, in place of one, moved some onsets by over 200 K, in several functionals alike. Growth counts as the film's where it's near its composition, the precursor doesn't go on depositing with its residues, and no one foreign solid stays favoured, with over one atom a nm² of its foreign elements on the face, through all the doses (in unlimited growth, the precursor's) of the last cycle, or of most of the last ones where they swing. One usually is after some dose, so a real film may be impure. Growth doesn't count as self-limited where a longer dose of the precursor, or of a co-reactant with Al or Zn, was found to raise the deposit steeply, to several layers. All four functionals put every checked deposition from a halide, a carbonyl or RuO4 too far uphill, by about half of its enthalpy's mean size, so a lack of growth, or etching, may be false even where they agree. This model missed our pass mark against published processes (70% of each outcome right, and temperatures within 50 K, better than guessing their median and 75% in order). So did an earlier version, whose cases guided its changes. It ran at its own doses, on flat faces, and is fitted to no case, but wasn't built blind to any. Growth counted, self-limited or not, at any temperature that the paper tried, unless one foreign solid stayed favoured. The figures are rev-vdW-DF2's. Its new cases are too few for a pass. Of 6 processes that grew the metal, it grew it in 3, but all of those are just old cases with one more dose. In 6 that grew an oxide or a nitride, it grew no metal, but nothing else either. For 7 precursors, its temperatures of decomposition were a mean 219 K from the published ones (42% of the absolute temperature; +162 K with its sign), or 120 K (23%; +40 K) if their carbon can become graphite, against 85 K for guessing their median. Many of the published ones are only upper bounds, and one is disputed. On the old cases, which are no test of the changes, it grew the metal in 19 of the 24 that did (RPBE in 4, and rev-vdW-DF2 in 2 if every adsorbate crowds every other), and wrongly in 3 of the 11 that didn't. It was off by 78 K (16%; +58 K) in 18 lowest reported temperatures of growth, against 47 K for guessing, and by 267 K (50%; +255 K) in 8 of decomposition, or 126 K (24%; +37 K) with graphite, against 86 K. Temperatures outside 50 to 650 °C count as those ends, and without graphite 9 of the 15 precursors didn't decompose below 650 °C. Most of the processes that grew the metal burn the ligands of Ru, Rh or Ir, and none confirms the model's growth from a chloride, or of a silicide or an aluminide. The model also missed our pass mark on published processes for Co, Cu, Ni, Pt, W and four nitrides, with no silicide or aluminide among them. They were listed beforehand, but the model was then changed after runs on closely related cycles, and a few weren't calculated. In rev-vdW-DF2 it grew the metal in 13 of 15 that did (7 if every adsorbate crowds every other, and 4 in RPBE), though two of those were only a Cu precursor's own decomposition. The count stayed at 13 until more of nitrogen's steps were added, which made it 14, but that came after these results had been seen, so the gain is no test. It grew the metal in just 2 of 12 more that had been set aside as poorer tests. It grew a conducting nitride in 2 of 10 that did, and only from 450 °C. Of 28 that gave an oxide, another nitride or nothing, it wrongly grew the conductor in 11 (4 with that crowding), and nothing in 14. With O₂ or O₃ as the only co-reactant, all 12 processes of Co, Cu, Ni and W really gave oxides, but it gave the metal in 7. It was off by a mean 122 K (23% of the absolute temperature; +89 K with its sign) in 11 lowest reported temperatures of growth, most of all on the nitrides, against 79 K for guessing their median. In 11 temperatures of decomposition, many only bounds and none on Cu or Ni, it was off by 264 K (51%; +264 K), or 135 K (26%; +84 K) with graphite, against 66 K. Those figures count as 650 °C the 2 that didn't grow below that, and the 7 that didn't decompose (1 with graphite)."], "members": [{"member": "Mo(110)", "note": "Perhaps lower in rev-vdW-DF2, r²SCAN+rVV10, optB88-vdW and RPBE. The precursor's carbon has no sink in the model's main runs, so any that stays shuts the face, and limits the growth by assumption. A lack of deposition by the precursor alone, or a window's upper end, is therefore no sign that it's stable. In the other limit, if its carbon can also become graphite with no barrier, which may be too easy, the precursor alone first goes on depositing at 525 °C in rev-vdW-DF2. Only bare C atoms and chains become graphite, so any other fragments can jam the face, and delay that by over 100 K.", "rev-vdW-DF2": 323.0, "r²SCAN+rVV10": 323.0, "optB88-vdW": 323.0, "RPBE": 323.0}, {"member": "Mo(111)", "note": "Perhaps lower in rev-vdW-DF2, r²SCAN+rVV10, optB88-vdW and RPBE. The precursor's carbon has no sink in the model's main runs, so any that stays shuts the face, and limits the growth by assumption. A lack of deposition by the precursor alone, or a window's upper end, is therefore no sign that it's stable. In the other limit, if its carbon can also become graphite with no barrier, which may be too easy, the precursor alone first goes on depositing at 225 °C in rev-vdW-DF2. Only bare C atoms and chains become graphite, so any other fragments can jam the face, and delay that by over 100 K. Near or below the simulated amounts of N*, DFT's layers rebuild the face or react, so their saturation is unsure, and a real face may go on reacting.", "rev-vdW-DF2": 323.0, "r²SCAN+rVV10": 323.0, "optB88-vdW": 323.0, "RPBE": 323.0}, {"member": "Mo(321)", "note": "Perhaps lower in rev-vdW-DF2, r²SCAN+rVV10, optB88-vdW and RPBE. In the model all sites are alike, and each fragment and top has the best place that was found, so on this face every site can act as the step's edge, and the terraces have no paths of their own. The precursor's carbon has no sink in the model's main runs, so any that stays shuts the face, and limits the growth by assumption. A lack of deposition by the precursor alone, or a window's upper end, is therefore no sign that it's stable. In the other limit, if its carbon can also become graphite with no barrier, which may be too easy, the precursor alone first goes on depositing at 300 °C in rev-vdW-DF2. Only bare C atoms and chains become graphite, so any other fragments can jam the face, and delay that by over 100 K. Near or below the simulated amounts of C*, DFT's layers rebuild the face or react, so their saturation is unsure, and a real face may go on reacting.", "rev-vdW-DF2": 323.0, "r²SCAN+rVV10": 323.0, "optB88-vdW": 323.0, "RPBE": 323.0}], "agreement": {"margin": 25.0, "all methods but RPBE": {"on_each_member's_sign": {"agree": 3, "disagree": 0}, "on_each_pair's_order": {"agree": 0, "disagree": 0, "too_close_to_tell": 3}}, "all methods": {"on_each_member's_sign": {"agree": 3, "disagree": 0}, "on_each_pair's_order": {"agree": 0, "disagree": 0, "too_close_to_tell": 3}}, "r²SCAN+rVV10 against rev-vdW-DF2": {"on_each_member's_sign": {"agree": 3, "disagree": 0}, "on_each_pair's_order": {"agree": 0, "disagree": 0, "too_close_to_tell": 3}, "mean_difference": 0.0, "mean_absolute_difference_as_percent_of_the_mean_size": 0.0, "mean_absolute_difference_in_changes_between_members_as_percent_of_their_mean_size": null}, "optB88-vdW against rev-vdW-DF2": {"on_each_member's_sign": {"agree": 3, "disagree": 0}, "on_each_pair's_order": {"agree": 0, "disagree": 0, "too_close_to_tell": 3}, "mean_difference": 0.0, "mean_absolute_difference_as_percent_of_the_mean_size": 0.0, "mean_absolute_difference_in_changes_between_members_as_percent_of_their_mean_size": null}, "RPBE against rev-vdW-DF2": {"on_each_member's_sign": {"agree": 3, "disagree": 0}, "on_each_pair's_order": {"agree": 0, "disagree": 0, "too_close_to_tell": 3}, "mean_difference": 0.0, "mean_absolute_difference_as_percent_of_the_mean_size": 0.0, "mean_absolute_difference_in_changes_between_members_as_percent_of_their_mean_size": null}}}, {"quantity": "the lowest temperature at which the precursor by itself goes on depositing if its carbon can also become graphite with no barrier, in K", "methods_and_checks": ["Our own mean-field simulations of thermal ALD on one face of the film, every 25 °C from 50 to 650 °C, with rate constants from plane-wave DFT: rev-vdW-DF2's structures and vibrations, and each functional's single points. Doses are 10 Pa of the precursor for 2 s and 100 Pa of each co-reactant for 10 s. optB88-vdW is close kin to rev-vdW-DF2, and RPBE has no dispersion, which can give a molecule a false barrier to landing. The model has only the film's own surface and buries free carbon only where a quantity says so, so it can miss the decomposition that ends a real window. It assumes that by-products never return, so that an uphill cycle can run, that a dose of Si or B limits itself, and that just one layer of a compound film can react in a cycle, and mixes freely. It also assumes that H and a co-reactant's own species don't crowd the precursor's, though in DFT's layers they do. Many windows rest on that, so a note gives rev-vdW-DF2's value with shared crowding where it differs. Each cycle has its own list of steps, whose choice can change a carbon-bearing precursor's growth hundreds of times, and decide whether there is any. A full layer can jam, since a step's products need their whole size in it, which can give a false lack of growth. Growth can be very sensitive to those sizes: making one residue 7% smaller cut one cycle's a hundredfold, and giving fragments that differ only in H their own sizes, in place of one, moved some onsets by over 200 K, in several functionals alike. Growth counts as the film's where it's near its composition, the precursor doesn't go on depositing with its residues, and no one foreign solid stays favoured, with over one atom a nm² of its foreign elements on the face, through all the doses (in unlimited growth, the precursor's) of the last cycle, or of most of the last ones where they swing. One usually is after some dose, so a real film may be impure. Growth doesn't count as self-limited where a longer dose of the precursor, or of a co-reactant with Al or Zn, was found to raise the deposit steeply, to several layers. All four functionals put every checked deposition from a halide, a carbonyl or RuO4 too far uphill, by about half of its enthalpy's mean size, so a lack of growth, or etching, may be false even where they agree. This model missed our pass mark against published processes (70% of each outcome right, and temperatures within 50 K, better than guessing their median and 75% in order). So did an earlier version, whose cases guided its changes. It ran at its own doses, on flat faces, and is fitted to no case, but wasn't built blind to any. Growth counted, self-limited or not, at any temperature that the paper tried, unless one foreign solid stayed favoured. The figures are rev-vdW-DF2's. Its new cases are too few for a pass. Of 6 processes that grew the metal, it grew it in 3, but all of those are just old cases with one more dose. In 6 that grew an oxide or a nitride, it grew no metal, but nothing else either. For 7 precursors, its temperatures of decomposition were a mean 219 K from the published ones (42% of the absolute temperature; +162 K with its sign), or 120 K (23%; +40 K) if their carbon can become graphite, against 85 K for guessing their median. Many of the published ones are only upper bounds, and one is disputed. On the old cases, which are no test of the changes, it grew the metal in 19 of the 24 that did (RPBE in 4, and rev-vdW-DF2 in 2 if every adsorbate crowds every other), and wrongly in 3 of the 11 that didn't. It was off by 78 K (16%; +58 K) in 18 lowest reported temperatures of growth, against 47 K for guessing, and by 267 K (50%; +255 K) in 8 of decomposition, or 126 K (24%; +37 K) with graphite, against 86 K. Temperatures outside 50 to 650 °C count as those ends, and without graphite 9 of the 15 precursors didn't decompose below 650 °C. Most of the processes that grew the metal burn the ligands of Ru, Rh or Ir, and none confirms the model's growth from a chloride, or of a silicide or an aluminide. The model also missed our pass mark on published processes for Co, Cu, Ni, Pt, W and four nitrides, with no silicide or aluminide among them. They were listed beforehand, but the model was then changed after runs on closely related cycles, and a few weren't calculated. In rev-vdW-DF2 it grew the metal in 13 of 15 that did (7 if every adsorbate crowds every other, and 4 in RPBE), though two of those were only a Cu precursor's own decomposition. The count stayed at 13 until more of nitrogen's steps were added, which made it 14, but that came after these results had been seen, so the gain is no test. It grew the metal in just 2 of 12 more that had been set aside as poorer tests. It grew a conducting nitride in 2 of 10 that did, and only from 450 °C. Of 28 that gave an oxide, another nitride or nothing, it wrongly grew the conductor in 11 (4 with that crowding), and nothing in 14. With O₂ or O₃ as the only co-reactant, all 12 processes of Co, Cu, Ni and W really gave oxides, but it gave the metal in 7. It was off by a mean 122 K (23% of the absolute temperature; +89 K with its sign) in 11 lowest reported temperatures of growth, most of all on the nitrides, against 79 K for guessing their median. In 11 temperatures of decomposition, many only bounds and none on Cu or Ni, it was off by 264 K (51%; +264 K), or 135 K (26%; +84 K) with graphite, against 66 K. Those figures count as 650 °C the 2 that didn't grow below that, and the 7 that didn't decompose (1 with graphite)."], "members": [{"member": "Mo(110)", "note": "No temperature can be given in RPBE. The precursor's carbon has no sink in the model's main runs, so any that stays shuts the face, and limits the growth by assumption. A lack of deposition by the precursor alone, or a window's upper end, is therefore no sign that it's stable. In the other limit, if its carbon can also become graphite with no barrier, which may be too easy, the precursor alone first goes on depositing at 525 °C in rev-vdW-DF2. Only bare C atoms and chains become graphite, so any other fragments can jam the face, and delay that by over 100 K.", "rev-vdW-DF2": 798.0, "r²SCAN+rVV10": 848.0, "optB88-vdW": 798.0}, {"member": "Mo(111)", "note": "No temperature can be given in RPBE. Perhaps lower in optB88-vdW. With shared crowding, 323 K. The precursor's carbon has no sink in the model's main runs, so any that stays shuts the face, and limits the growth by assumption. A lack of deposition by the precursor alone, or a window's upper end, is therefore no sign that it's stable. In the other limit, if its carbon can also become graphite with no barrier, which may be too easy, the precursor alone first goes on depositing at 225 °C in rev-vdW-DF2. Only bare C atoms and chains become graphite, so any other fragments can jam the face, and delay that by over 100 K. Near or below the simulated amounts of N*, DFT's layers rebuild the face or react, so their saturation is unsure, and a real face may go on reacting.", "rev-vdW-DF2": 498.0, "r²SCAN+rVV10": 523.0, "optB88-vdW": 323.0}, {"member": "Mo(321)", "note": "No temperature can be given in RPBE. With shared crowding, 323 K. In the model all sites are alike, and each fragment and top has the best place that was found, so on this face every site can act as the step's edge, and the terraces have no paths of their own. The precursor's carbon has no sink in the model's main runs, so any that stays shuts the face, and limits the growth by assumption. A lack of deposition by the precursor alone, or a window's upper end, is therefore no sign that it's stable. In the other limit, if its carbon can also become graphite with no barrier, which may be too easy, the precursor alone first goes on depositing at 300 °C in rev-vdW-DF2. Only bare C atoms and chains become graphite, so any other fragments can jam the face, and delay that by over 100 K. Near or below the simulated amounts of C*, DFT's layers rebuild the face or react, so their saturation is unsure, and a real face may go on reacting.", "rev-vdW-DF2": 573.0, "r²SCAN+rVV10": 573.0, "optB88-vdW": 573.0}], "agreement": {"margin": 25.0, "all methods": {"on_each_member's_sign": {"agree": 3, "disagree": 0}, "on_each_pair's_order": {"agree": 3, "disagree": 0}}, "r²SCAN+rVV10 against rev-vdW-DF2": {"on_each_member's_sign": {"agree": 3, "disagree": 0}, "on_each_pair's_order": {"agree": 3, "disagree": 0}, "mean_difference": 25.0, "mean_absolute_difference_as_percent_of_the_mean_size": 4.0, "mean_absolute_difference_in_changes_between_members_as_percent_of_their_mean_size": 16.7}, "optB88-vdW against rev-vdW-DF2": {"on_each_member's_sign": {"agree": 3, "disagree": 0}, "on_each_pair's_order": {"agree": 3, "disagree": 0}, "mean_difference": -58.3, "mean_absolute_difference_as_percent_of_the_mean_size": 9.4, "mean_absolute_difference_in_changes_between_members_as_percent_of_their_mean_size": 58.3}}}, {"quantity": "the width of the film's window of self-limited growth up to 400 °C, in K (25 for each temperature in it)", "methods_and_checks": ["Our own mean-field simulations of thermal ALD on one face of the film, every 25 °C from 50 to 650 °C, with rate constants from plane-wave DFT: rev-vdW-DF2's structures and vibrations, and each functional's single points. Doses are 10 Pa of the precursor for 2 s and 100 Pa of each co-reactant for 10 s. optB88-vdW is close kin to rev-vdW-DF2, and RPBE has no dispersion, which can give a molecule a false barrier to landing. The model has only the film's own surface and buries free carbon only where a quantity says so, so it can miss the decomposition that ends a real window. It assumes that by-products never return, so that an uphill cycle can run, that a dose of Si or B limits itself, and that just one layer of a compound film can react in a cycle, and mixes freely. It also assumes that H and a co-reactant's own species don't crowd the precursor's, though in DFT's layers they do. Many windows rest on that, so a note gives rev-vdW-DF2's value with shared crowding where it differs. Each cycle has its own list of steps, whose choice can change a carbon-bearing precursor's growth hundreds of times, and decide whether there is any. A full layer can jam, since a step's products need their whole size in it, which can give a false lack of growth. Growth can be very sensitive to those sizes: making one residue 7% smaller cut one cycle's a hundredfold, and giving fragments that differ only in H their own sizes, in place of one, moved some onsets by over 200 K, in several functionals alike. Growth counts as the film's where it's near its composition, the precursor doesn't go on depositing with its residues, and no one foreign solid stays favoured, with over one atom a nm² of its foreign elements on the face, through all the doses (in unlimited growth, the precursor's) of the last cycle, or of most of the last ones where they swing. One usually is after some dose, so a real film may be impure. Growth doesn't count as self-limited where a longer dose of the precursor, or of a co-reactant with Al or Zn, was found to raise the deposit steeply, to several layers. All four functionals put every checked deposition from a halide, a carbonyl or RuO4 too far uphill, by about half of its enthalpy's mean size, so a lack of growth, or etching, may be false even where they agree. This model missed our pass mark against published processes (70% of each outcome right, and temperatures within 50 K, better than guessing their median and 75% in order). So did an earlier version, whose cases guided its changes. It ran at its own doses, on flat faces, and is fitted to no case, but wasn't built blind to any. Growth counted, self-limited or not, at any temperature that the paper tried, unless one foreign solid stayed favoured. The figures are rev-vdW-DF2's. Its new cases are too few for a pass. Of 6 processes that grew the metal, it grew it in 3, but all of those are just old cases with one more dose. In 6 that grew an oxide or a nitride, it grew no metal, but nothing else either. For 7 precursors, its temperatures of decomposition were a mean 219 K from the published ones (42% of the absolute temperature; +162 K with its sign), or 120 K (23%; +40 K) if their carbon can become graphite, against 85 K for guessing their median. Many of the published ones are only upper bounds, and one is disputed. On the old cases, which are no test of the changes, it grew the metal in 19 of the 24 that did (RPBE in 4, and rev-vdW-DF2 in 2 if every adsorbate crowds every other), and wrongly in 3 of the 11 that didn't. It was off by 78 K (16%; +58 K) in 18 lowest reported temperatures of growth, against 47 K for guessing, and by 267 K (50%; +255 K) in 8 of decomposition, or 126 K (24%; +37 K) with graphite, against 86 K. Temperatures outside 50 to 650 °C count as those ends, and without graphite 9 of the 15 precursors didn't decompose below 650 °C. Most of the processes that grew the metal burn the ligands of Ru, Rh or Ir, and none confirms the model's growth from a chloride, or of a silicide or an aluminide. The model also missed our pass mark on published processes for Co, Cu, Ni, Pt, W and four nitrides, with no silicide or aluminide among them. They were listed beforehand, but the model was then changed after runs on closely related cycles, and a few weren't calculated. In rev-vdW-DF2 it grew the metal in 13 of 15 that did (7 if every adsorbate crowds every other, and 4 in RPBE), though two of those were only a Cu precursor's own decomposition. The count stayed at 13 until more of nitrogen's steps were added, which made it 14, but that came after these results had been seen, so the gain is no test. It grew the metal in just 2 of 12 more that had been set aside as poorer tests. It grew a conducting nitride in 2 of 10 that did, and only from 450 °C. Of 28 that gave an oxide, another nitride or nothing, it wrongly grew the conductor in 11 (4 with that crowding), and nothing in 14. With O₂ or O₃ as the only co-reactant, all 12 processes of Co, Cu, Ni and W really gave oxides, but it gave the metal in 7. It was off by a mean 122 K (23% of the absolute temperature; +89 K with its sign) in 11 lowest reported temperatures of growth, most of all on the nitrides, against 79 K for guessing their median. In 11 temperatures of decomposition, many only bounds and none on Cu or Ni, it was off by 264 K (51%; +264 K), or 135 K (26%; +84 K) with graphite, against 66 K. Those figures count as 650 °C the 2 that didn't grow below that, and the 7 that didn't decompose (1 with graphite)."], "members": [{"member": "Mo(110)", "note": "The precursor's carbon has no sink in the model's main runs, so any that stays shuts the face, and limits the growth by assumption. A lack of deposition by the precursor alone, or a window's upper end, is therefore no sign that it's stable. In the other limit, if its carbon can also become graphite with no barrier, which may be too easy, the precursor alone first goes on depositing at 525 °C in rev-vdW-DF2. Only bare C atoms and chains become graphite, so any other fragments can jam the face, and delay that by over 100 K. Near or below the simulated amounts of O*, DFT's layers rebuild the face or react, so their saturation is unsure, and a real face may go on reacting.", "rev-vdW-DF2": 0.0, "r²SCAN+rVV10": 0.0, "optB88-vdW": 0.0, "RPBE": 0.0}, {"member": "Mo(111)", "note": "With shared crowding, 0 K. The precursor's own deposition leaves 0 K of rev-vdW-DF2's window if its carbon can also become graphite with no barrier. At 375 °C rev-vdW-DF2 favours solid MoC after Mo(N(CH3)2)4, by 0.28 eV an atom; and MoO2 after H2O, by 0.63 eV an atom. The model keeps such atoms on top, for another dose to remove, so a real film may be less pure, or that solid. The precursor's carbon has no sink in the model's main runs, so any that stays shuts the face, and limits the growth by assumption. A lack of deposition by the precursor alone, or a window's upper end, is therefore no sign that it's stable. In the other limit, if its carbon can also become graphite with no barrier, which may be too easy, the precursor alone first goes on depositing at 225 °C in rev-vdW-DF2. Only bare C atoms and chains become graphite, so any other fragments can jam the face, and delay that by over 100 K. Near or below the simulated amounts of N* and O*, DFT's layers rebuild the face or react, so their saturation is unsure, and a real face may go on reacting.", "rev-vdW-DF2": 75.0, "r²SCAN+rVV10": 25.0, "optB88-vdW": 50.0, "RPBE": 0.0}, {"member": "Mo(321)", "note": "With shared crowding, 0 K. The precursor's own deposition leaves 0 K of rev-vdW-DF2's window if its carbon can also become graphite with no barrier. At 375 °C rev-vdW-DF2 favours solid MoC after Mo(N(CH3)2)4, by 0.31 eV an atom; and MoO2 after H2O, by 0.38 eV an atom. The model keeps such atoms on top, for another dose to remove, so a real film may be less pure, or that solid. In the model all sites are alike, and each fragment and top has the best place that was found, so on this face every site can act as the step's edge, and the terraces have no paths of their own. The precursor's carbon has no sink in the model's main runs, so any that stays shuts the face, and limits the growth by assumption. A lack of deposition by the precursor alone, or a window's upper end, is therefore no sign that it's stable. In the other limit, if its carbon can also become graphite with no barrier, which may be too easy, the precursor alone first goes on depositing at 300 °C in rev-vdW-DF2. Only bare C atoms and chains become graphite, so any other fragments can jam the face, and delay that by over 100 K. Near or below the simulated amounts of C* and O*, DFT's layers rebuild the face or react, so their saturation is unsure, and a real face may go on reacting.", "rev-vdW-DF2": 75.0, "r²SCAN+rVV10": 25.0, "optB88-vdW": 75.0, "RPBE": 0.0}], "agreement": {"margin": 25.0, "all methods but RPBE": {"on_each_member's_sign": {"agree": 0, "disagree": 0, "too_close_to_tell": 3}, "on_each_pair's_order": {"agree": 0, "disagree": 0, "too_close_to_tell": 3}}, "all methods": {"on_each_member's_sign": {"agree": 0, "disagree": 0, "too_close_to_tell": 3}, "on_each_pair's_order": {"agree": 0, "disagree": 0, "too_close_to_tell": 3}}, "r²SCAN+rVV10 against rev-vdW-DF2": {"on_each_member's_sign": {"agree": 0, "disagree": 0, "too_close_to_tell": 3}, "on_each_pair's_order": {"agree": 0, "disagree": 0, "too_close_to_tell": 3}, "mean_difference": -33.3, "mean_absolute_difference_as_percent_of_the_mean_size": 66.7, "mean_absolute_difference_in_changes_between_members_as_percent_of_their_mean_size": 66.7}, "optB88-vdW against rev-vdW-DF2": {"on_each_member's_sign": {"agree": 2, "disagree": 0, "too_close_to_tell": 1}, "on_each_pair's_order": {"agree": 2, "disagree": 0, "too_close_to_tell": 1}, "mean_difference": -8.33, "mean_absolute_difference_as_percent_of_the_mean_size": 16.7, "mean_absolute_difference_in_changes_between_members_as_percent_of_their_mean_size": 33.3}, "RPBE against rev-vdW-DF2": {"on_each_member's_sign": {"agree": 0, "disagree": 0, "too_close_to_tell": 3}, "on_each_pair's_order": {"agree": 0, "disagree": 0, "too_close_to_tell": 3}, "mean_difference": -50.0, "mean_absolute_difference_as_percent_of_the_mean_size": 100.0, "mean_absolute_difference_in_changes_between_members_as_percent_of_their_mean_size": 100.0}}}]}